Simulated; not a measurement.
{"formula": "Mo3Mn3Si2", "space_group": "R32", "property": "magnetic ground state among collinear orders", "method": {"name": "r²SCAN", "program": "dft", "known_error": "On metals of V to Ni other than oxides and halides in our tests, it told rightly whether a magnet has a net moment or is an antiferromagnet in 82 of 96, made strong magnets' net moments 14% too large on average, and gave moments to 13 of 22 that have no magnetic order. Its competing phases and elements may have used any of our builds. Put on one zero, their energies agreed within 0.13 meV per atom in nine of ten, but about one magnetic run in fifty ended in another state."}, "notes": ["The moments are spins alone, and a site's is that within a sphere whose radius is about 0.4 of its atom's shortest bond.", "Plain r²SCAN's moments in the antiferromagnetic metals that we tested were about right where the measured ones are large, but 1 to 2 μB too high where those are about 2 μB or less. Plain r²SCAN also gives moments, small or large, to many metals that have no magnetic order."], "caution": "Some of these results are doubtful; see the notes after them.", "structure": {"cell": {"a": 6.698, "c": 8.309}, "sites": [["Mo", "9d", 0.7522, 0, 0], ["Mn", "9e", 0.2509, 0, 0.5], ["Si", "6c", 0, 0, 0.2563]], "relaxed_in": "r²SCAN", "starting_structure": "a guess, made by putting other elements into another crystal's structure, and relaxing or resizing it with learned potentials"}, "values": {"magnetic_order": "antiferromagnetic", "kind_of_order_is_decided_in_this_method": true, "net_moment_μB_per_formula_unit": 0.0, "site_moments_μB": {"Mo": [0.24, -0.24, 0.04, -0.04], "Mn": [2.6, -2.6, 2.55, -2.55]}, "list_of_orders": [{"order": "the ground state's order (spins opposed in 2/3 of the Mn–Mn pairs at 2.85 Å and none at 2.94 Å)", "energy_meV_per_magnetic_atom": -14.5}, {"order": "parallel spins", "energy_meV_per_magnetic_atom": 0}, {"order": "spins opposed in 2/3 of the Mn–Mn pairs at 2.85 Å and 2/3 at 2.94 Å", "energy_meV_per_magnetic_atom": 43}, {"order": "spins opposed in none of the Mn–Mn pairs at 2.85 Å and 1/3 at 2.94 Å", "energy_meV_per_magnetic_atom": 44}]}, "ground_state": {"method": "r²SCAN", "program": "dft", "energy_above_hull_meV_per_atom": 140}, "notes_on_the_results": {"notes": ["By their coarse meshes of k-points, the list's energies can be several meV off.", "Spins are opposed in 2/3 of the Mn–Mn pairs at 2.91 Å and in none at 2.93 Å.", "This is the lowest state found from 15 collinear starts. The list's distances and energies, per Mn, are from rougher runs with fewer k-points, on the structure relaxed from parallel spins. With the two compared states relaxed and with the full k-points, this state lies 27 meV per Mn below parallel spins. The list leaves out further states, from +50 up.", "In its magnetic order, a distortion strains the crystal by up to 0.7% and shifts atoms by up to 0.03 Å, which is averaged out in the structure that is given."]}}